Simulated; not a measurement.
{"formula": "La7Ni5In6Ge3", "space_group": "P-6", "property": "orbital make-up of the electronic states", "method": {"name": "r²SCAN, with Löwdin's projections of the states", "program": "our DFT code", "known_error": "In our tests on 61 crystals, our DFT code and VASP agreed within 0.05 eV on a centre and 1 point on a share nine times in ten, but another choice of orbitals often changes a share by 10 to 60% of itself, and typically moves a centre by 0.1 eV, or by 0.3 for an early metal's d and 0.7 for a metal's p."}, "notes": ["Our DFT code projects the states on free atoms' orbitals, made orthogonal by Löwdin's method, and our own script averages over energy, so counts and shares are approximate.", "A shell's centre is the mean energy of the middle 80% of its filled states, over all its element's atoms, and its marks are the means around their 10% and 90% points. Its count includes its share of the bonds, so a formally empty shell has one too.", "Energies are from the Fermi level, and states are counted down to −12 eV, or −17 for La 5d, In 5s, In 5p, Ge 4s and Ge 4p. A shell may have gaps between its marks, so its centre is a mean and needn't be a level. Weight in a distant band can pull a mark far out, and the centre too.", "Densities of states are of both spins, and are converged to about 5%, except beside narrow peaks and in dips. Those at the Fermi level are averaged over about 0.1 eV, so beside a steep edge they take in its tail.", "The rest of the states lies in shells that aren't named, such as most elements' outer s, or in no orbital, as between the atoms. Most metals' empty p shells aren't projected on, so their neighbours' counts and shares take in part of that weight.", "The d shell of La is wide enough to take in part of the neighbours' states, so its weight in the filled states and at the Fermi level can be too high.", "The f shell of La is empty in the free atom, so its count is mixed in from other states, and its weight in the filled states and at the Fermi level depends much on the projection.", "These states are calculated without spin–orbit coupling, which would split In 5p."], "structure": {"cell": {"a": 11.461, "c": 4.285}, "sites": [["La", "1a", 0, 0, 0], ["La", "3j", 0.0717, 0.3809, 0], ["La", "3j", 0.379, 0.2968, 0], ["Ni", "1c", "1/3", "2/3", 0], ["Ni", "1e", "2/3", "1/3", 0], ["Ni", "3k", 0.2486, 0.0867, 0.5], ["In", "3k", 0.1699, 0.6488, 0.5], ["In", "3k", 0.5168, 0.1726, 0.5], ["Ge", "3k", 0.0813, 0.8498, 0.5]], "relaxed_in": "r²SCAN", "starting_structure": "a guess, made by putting other elements into another crystal's structure, and relaxing or resizing it with learned potentials"}, "values": {"filled_shells": {"La 5d": {"electrons_per_atom": 2.2, "centre_eV": -2.13, "lower_mark_eV": -6.2, "upper_mark_eV": -0.4}, "La 4f": {"electrons_per_atom": 0.2, "centre_eV": -1.35, "lower_mark_eV": -3.6, "upper_mark_eV": -0.3}, "Ni 3d": {"electrons_per_atom": 8.9, "centre_eV": -1.71, "lower_mark_eV": -2.5, "upper_mark_eV": -0.9}, "In 5s": {"electrons_per_atom": 1.1, "centre_eV": -5.56, "lower_mark_eV": -7.7, "upper_mark_eV": -2.6}, "In 5p": {"electrons_per_atom": 2.1, "centre_eV": -2.21, "lower_mark_eV": -6.1, "upper_mark_eV": -0.4}, "Ge 4s": {"electrons_per_atom": 1.3, "centre_eV": -8.43, "lower_mark_eV": -8.9, "upper_mark_eV": -5.3}, "Ge 4p": {"electrons_per_atom": 3.0, "centre_eV": -2.23, "lower_mark_eV": -4.3, "upper_mark_eV": -0.6}}, "states_at_the_fermi_level_per_eV_per_atom": 0.53, "mean_states_per_eV_per_atom_in_ranges_from_the_fermi_level": {"−1.5 to 0 eV": 0.99, "−0.3 to 0 eV": 0.51, "0 to 0.3 eV": 0.5, "0 to 1.5 eV": 0.55}, "shares_at_the_fermi_level_percent": {"La 5d": 44, "In 5p": 20, "Ni 3d": 13, "Ge 4p": 7, "La 4f": 4, "In 5s": 1, "the rest": 10}, "states_at_the_fermi_level_per_eV_per_atom_of_its_element": {"La 5d": 0.69, "La 4f": 0.068, "Ni 3d": 0.29, "In 5s": 0.019, "In 5p": 0.38, "Ge 4s": 0.009, "Ge 4p": 0.25}}, "ground_state": {"method": "r²SCAN", "program": "our DFT code", "energy_above_hull_meV_per_atom": 0, "magnetic_order": "none"}, "notes_on_the_results": {"notes": ["Within 1.5 eV of the Fermi level the density of states, per eV and atom and averaged over about 0.1 eV, is highest (2.16) at the lower end of that range. Within 1.5 eV of the Fermi level it is lowest (0.47) at −0.10 eV."]}, "run_times": {"this_property": ["Our DFT code, r²SCAN single point with density of states (21 atoms, 128 k-points, 735-point k-mesh for the density of states): 2.1 min on 16 vCPUs (AMD EPYC)."]}}